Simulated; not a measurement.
{"formula": "Au2InBi", "space_group": "Pmmn", "property": "plasma frequency and Fermi velocity", "method": {"name": "r²SCAN", "program": "The DFT code and BoltzTraP2 26.3.1", "known_error": "In our tests on 28 metals, its plasma frequencies missed the measured ones by 13% in the median and were mostly too high, most of all in the magnets Fe and FeSn, at 1.7 and 2.6 times the measured."}, "notes": ["BoltzTraP2 interpolated the bands from 3312 irreducible k-points. The sums over the Fermi surface are at 300 K, without spin–orbit coupling. The plasma frequency is Drude's, unscreened. All electrons are taken to have one mean free path λ, which isn't calculated. Correlations that make electrons heavier are left out."], "caution": "The crystal's structure or ground state is in some doubt; see the notes after the results.", "structure": {"origin_choice": 2, "cell": {"a": 4.412, "b": 5.556, "c": 7.846}, "sites": [["Au", "4e", 0.25, 0.5024, 0.2331], ["In", "2a", 0.25, 0.25, 0.9188], ["Bi", "2b", 0.25, 0.75, 0.5808]], "relaxed_in": "r²SCAN", "starting_structure": "a guess, made by putting other elements into another crystal's structure, and relaxing or resizing it with learned potentials"}, "values": {"plasma_frequency_eV": 5.74, "rms_fermi_velocity_1e5_m_per_s": 9.36, "resistivity_times_mean_free_path_1e-16_ohm_m2": 14.7, "lowest_plasma_frequency_eV": 5.41, "highest_plasma_frequency_eV": 6.13, "resistivity_times_mean_free_path_along_best_axis_1e-16_ohm_m2": 13.4, "resistivity_times_mean_free_path_along_worst_axis_1e-16_ohm_m2": 15.7}, "ground_state": {"method": "r²SCAN", "program": "dft", "energy_above_hull_meV_per_atom": 0, "magnetic_order": "none"}, "notes_on_the_results": {"notes": ["The plasma frequency is 6.13 eV along a, 5.64 along c and 5.41 along b, with a root mean square of 5.74. On their own k-mesh, these sums have 0.35 states per eV and atom at the Fermi level.", "The resistivity times λ is 13.4 × 10⁻¹⁶ Ω m² along a, 15.3 along b and 15.7 along c, with a harmonic mean of 14.7.", "The remaining notes are on the crystal's structure and ground state.", "Learned potentials relaxed some other structures of this formula and put them higher, and DFT didn't calculate them, so one may still be lower."]}, "run_times": {"this_property": ["r²SCAN single point with band energies (8 atoms, 224 k-points, bands at 80 k-points): 25 s on 4 vCPUs (AMD EPYC).", "r²SCAN single point with band energies, 10 runs (8 atoms, 224 k-points): from 10 s (bands at 192 k-points) to 26 s (bands at 1,221 k-points) on 16 vCPUs (AMD EPYC), summing to 3.0 min.", "BoltzTraP2, band interpolation and Boltzmann transport, 4 runs (8 atoms, 5 bands): from 9 s (80 irreducible k-points) to 12 s (1,221 irreducible k-points) on 4 vCPUs (AMD EPYC), summing to 40 s.", "BoltzTraP2, band interpolation and Boltzmann transport (8 atoms, 5 bands, 3,312 irreducible k-points): 41 s on 32 vCPUs (AMD EPYC).", "Together these used 75 vCPU-minutes."]}}